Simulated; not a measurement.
{"reaction": "PtF6 + SiH2Cl2 → Pt(SiHCl2)F5 + HF", "what": "Silylation in the gas: the SiHCl2 of SiH2Cl2 takes the place of F on Pt, and that leaves with its H.", "about": "One reaction of two uncharged molecules in the gas. The first is a precursor for atomic layer or chemical vapour deposition, a fragment of one or the product of its earlier exchanges, and the other a co-reactant, etchant, by-product or radical that it may meet. Such reactions run where doses overlap, and are only analogues of those on a surface. The reaction was listed by rule, so the same pair may react faster in another way, and its molecules may never have been made. Each is taken as a monomer, though some, such as BH3 and many of Al's, dimerise. Formulas show which atoms are joined, and no multiple bonds.", "method": {"program": "PySCF 2.15.1, in Gaussian basis sets with density fitting. Elements beyond Kr have scalar-relativistic core potentials, and lighter ones no relativity.", "search": "The learned potential OrbMol-v2 searched each molecule's shapes, conformers and spins. It sought the path from random guesses with the bonds half made, and by drawing the free molecules together, and followed each saddle down on both sides. Isomers of one complex are taken to interconvert freely.", "structures": "The lowest few forms of each molecule and the lowest path's saddles were relaxed in ωB97X-D3(BJ), in def2-TZVP with def2-SVP on C and H. So were that path's intermediates, and the reactants' complex and the deepest one where the potential binds them by over 34 kJ/mol, in one whole spin. That functional also gave the harmonic vibrations (by finite differences), the dipoles, the Mayer bond orders and the Hirshfeld charges, whose free atoms are spherical, spin-restricted Hartree–Fock ones."}, "no_result": "No minimum was found in which Pt(SiHCl2)F5 stays as it's written. In ωB97X-D3(BJ) the lowest of its 9 starts relaxed to a form in which a new Si–F bond has formed. So no path was sought.", "run_times": ["search over shapes, conformers and spins, with the learned potential OrbMol-v2, 4 runs (2 to 10 atoms): 12 to 88 s each on 4 vCPUs (AMD EPYC, Intel Xeon).", "ωB97X-D3(BJ) relaxations and vibrations, and single points in four functionals, in PySCF, 2 runs (7 to 10 atoms): 4,288 to 10,758 s each on 16 vCPUs (AMD EPYC).", "ωB97X-D3(BJ) relaxations and vibrations, and single points in four functionals, in PySCF, 2 runs (2 to 5 atoms): 10 to 66 s each on 4 vCPUs (AMD EPYC)."]}